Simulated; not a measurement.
{"formula": "Ba3Sr2Ti5O15", "space_group": "C2/m", "property": "relaxed structure and ground state", "method": {"name": "LAK", "program": "VASP 6.6.1", "in_general": "The crystal is relaxed with density functional theory in VASP, a plane-wave PAW code, using LAK, a meta-GGA functional, with spin. DFT starts from a learned potential's guess (PET-MAD or PET-OMat) where that lies near the starting structure, and from the starting structure too where the guess goes far. A few collinear magnetic orders are tried wherever a moment survives, and the relaxation keeps the starting symmetry unless such an order lowers it. All this is at 0 K, for perfectly ordered crystals, without zero-point energy, spin–orbit coupling, a Hubbard U or long-range dispersion forces. VASP gives the energies, forces and stresses, and our own optimiser moves the atoms and the cell, with the stress corrected for the finite cutoff.", "caveats": ["The real crystal has Ba and Sr at random. This is an ordered model of it, in a supercell of five formula units, which isn't cubic."]}, "structure": {"cell": {"a": 16.927, "b": 5.647, "c": 6.916, "beta": 105.8}, "sites": [["Ba", "2a", 0, 0, 0], ["Ba", "4i", 0.4001, 0, 0.6017], ["Sr", "4i", 0.1998, 0, 0.8004], ["Ti", "2c", 0, 0, 0.5], ["Ti", "4i", 0.2012, 0, 0.2997], ["Ti", "4i", 0.3977, 0, 0.0996], ["O", "2b", 0, 0.5, 0], ["O", "4f", 0.25, 0.25, 0.5], ["O", "4i", 0.1006, 0, 0.3994], ["O", "4i", 0.2992, 0, 0.1987], ["O", "8j", 0.0525, 0.2473, 0.7002], ["O", "8j", 0.1535, 0.2505, 0.0969]], "relaxed_in": "LAK", "starting_structure": "a guess, made by putting Sr on some of the Ba sites of a supercell of BaTiO3", "before_relaxation": {"space_group": "C2/m", "cell": {"a": 16.793, "b": 5.598, "c": 6.856, "beta": 105.79}, "sites": [["Ba", "2a", 0, 0, 0], ["Ba", "4i", 0.4, 0, 0.6], ["Sr", "4i", 0.2, 0, 0.8], ["Ti", "2c", 0, 0, 0.5], ["Ti", "4i", 0.2, 0, 0.3], ["Ti", "4i", 0.4, 0, 0.1], ["O", "2b", 0, 0.5, 0], ["O", "4f", 0.25, 0.25, 0.5], ["O", "4i", 0.1, 0, 0.4], ["O", "4i", 0.3, 0, 0.2], ["O", "8j", 0.05, 0.25, 0.7], ["O", "8j", 0.15, 0.25, 0.1]]}}, "values": {"volume_Å3_per_atom": 12.72, "density_g_per_cm3": 5.57, "formation_energy_eV_per_atom": -3.414, "band_gap_eV": 2.27, "least_direct_gap_eV": 2.38, "magnetic_order": "none"}, "notes_on_the_results": {"notes": ["Relaxed Ba₃Sr₂Ti₅O₁₅: space group C2/m, 25 atoms in the primitive cell, 12.72 Å³ per atom, 5.57 g/cm³", "Neighbours: Ba1 and Ba2 have 12 O at 2.81 to 2.87 Å [BaO₁₂ cuboctahedron]. Sr has 12 O at 2.77 to 2.83 Å [SrO₁₂ cuboctahedron]. Ti1, Ti2 and Ti3 have 6 O at 1.97 to 2.03 Å [TiO₆ octahedron]. O1 has 2 Ti at 2.03 Å (180° apart) and 4 Ba (2 at 2.81 and 2 at 2.82 Å). O2 and O6 have 2 Ti at 1.98 to 2.00 Å (178 to 180° apart), 2 Ba at 2.82 to 2.87 Å and 2 Sr at 2.77 to 2.83 Å. O3 and O5 have 2 Ti at 2.00 to 2.01 Å (179 to 180° apart), 3 Ba at 2.82 to 2.86 Å and 1 Sr at 2.78 to 2.82 Å. O4 has 2 Ti at 1.97 Å (180° apart), 3 Sr (1 at 2.81 and 2 at 2.82 Å) and 1 Ba at 2.84 Å. The shortest Sr–Ti distance is 3.42 Å, Ba–Ti 3.45 Å, Ti–Ti 3.94 Å, Ba–Sr 3.98 Å, Ba–Ba 3.99 Å and Sr–Sr 3.99 Å.", "Formation energy: −3.414 eV per atom, from bcc Ba (space group Im-3m), fcc Sr (space group Fm-3m), ω-Ti (space group P6/mmm, ferrimagnetic in LAK, unlike the real metal; LAK puts this form 16 meV per atom lower than hcp Ti) and O₂ molecules.", "Magnetism: no moments survive from a start with parallel spins.", "Band gap (LAK): 2.27 eV, indirect, from the zone-boundary point k = (1, 0, −0.5) to Γ. The least direct gap is 2.38 eV, at a point near k = (0.1, 0.06, 0.12). Here k is in the reciprocal axes of the conventional cell."]}, "run_times": {"this_calculation": ["The learned potential PET-MAD, first guess at the structure, which DFT may not use (25 atoms): 16 s on 4 vCPUs (AMD EPYC).", "VASP, LAK single point (25 atoms, 16 k-points, spin-polarised, light settings): 8.1 min on 4 vCPUs (Intel Xeon).", "VASP, LAK single point (25 atoms, 72 k-points): 5.7 min on 16 vCPUs (Intel Xeon).", "The learned potential PET-OMat, finite-difference Hessian to precondition DFT's relaxation (25 atoms): 10 s on 4 vCPUs (AMD EPYC).", "VASP, LAK relaxation (25 atoms, 16 k-points, 3 steps): 6.2 min on 16 vCPUs (AMD EPYC).", "VASP, LAK single point with band energies (25 atoms, 36 k-points, bands at 211 k-points): 36 min on 16 vCPUs (AMD EPYC).", "Together these used 13 vCPU-hours."]}}